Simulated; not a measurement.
{"formula": "LaPt3Ge", "space_group": "P4mm", "property": "orbital make-up of the electronic states", "method": {"name": "r²SCAN, with Löwdin's projections of the states", "program": "our DFT code", "known_error": "In our tests on 61 crystals, our DFT code and VASP agreed within 0.05 eV on a centre and 1 point on a share nine times in ten, but another choice of orbitals often changes a share by 10 to 60% of itself, and typically moves a centre by 0.1 eV, or by 0.3 for an early metal's d and 0.7 for a metal's p."}, "notes": ["Our DFT code projects the states on free atoms' orbitals, made orthogonal by Löwdin's method, and our own script averages over energy, so counts and shares are approximate.", "A shell's centre is the mean energy of the middle 80% of its filled states, over all its element's atoms, and its marks are the means around their 10% and 90% points. Its count includes its share of the bonds, so a formally empty shell has one too.", "Energies are from the Fermi level, and states are counted down to −12 eV, or −17 for La 5d, Ge 4s and Ge 4p. A shell may have gaps between its marks, so its centre is a mean and needn't be a level. Weight in a distant band can pull a mark far out, and the centre too.", "Densities of states are of both spins, and are converged to about 5%, except beside narrow peaks and in dips. Those at the Fermi level are averaged over about 0.1 eV, so beside a steep edge they take in its tail.", "The rest of the states lies in shells that aren't named, such as most elements' outer s, or in no orbital, as between the atoms. Most metals' empty p shells aren't projected on, so their neighbours' counts and shares take in part of that weight.", "The d shell of La is wide enough to take in part of the neighbours' states, so its weight in the filled states and at the Fermi level can be too high.", "The f shell of La is empty in the free atom, so its count is mixed in from other states, and its weight in the filled states and at the Fermi level depends much on the projection.", "These states are calculated without spin–orbit coupling, which would split Pt 5d."], "structure": {"cell": {"a": 4.148, "c": 5.624}, "sites": [["La", "1a", 0, 0, 0], ["Pt", "1b", 0.5, 0.5, 0.1359], ["Pt", "2c", 0.5, 0, 0.4722], ["Ge", "1b", 0.5, 0.5, 0.7112]], "relaxed_in": "r²SCAN", "starting_structure": "a guess, made by putting other elements into another crystal's structure, and relaxing or resizing it with learned potentials"}, "values": {"filled_shells": {"La 5d": {"electrons_per_atom": 2.0, "centre_eV": -3.36, "lower_mark_eV": -6.8, "upper_mark_eV": -0.5}, "La 4f": {"electrons_per_atom": 0.2, "centre_eV": -2.48, "lower_mark_eV": -5.0, "upper_mark_eV": -0.3}, "Pt 5d": {"electrons_per_atom": 9.0, "centre_eV": -3.6, "lower_mark_eV": -5.6, "upper_mark_eV": -1.8}, "Ge 4s": {"electrons_per_atom": 1.4, "centre_eV": -9.83, "lower_mark_eV": -11.1, "upper_mark_eV": -3.6}, "Ge 4p": {"electrons_per_atom": 2.8, "centre_eV": -4.37, "lower_mark_eV": -6.7, "upper_mark_eV": -1.0}}, "states_at_the_fermi_level_per_eV_per_atom": 0.62, "mean_states_per_eV_per_atom_in_ranges_from_the_fermi_level": {"−1.5 to 0 eV": 0.39, "−0.3 to 0 eV": 0.49, "0 to 0.3 eV": 0.56, "0 to 1.5 eV": 0.51}, "shares_at_the_fermi_level_percent": {"Pt 5d": 32, "La 5d": 25, "Ge 4p": 15, "La 4f": 4, "Ge 4s": 2, "the rest": 22}, "states_at_the_fermi_level_per_eV_per_atom_of_its_element": {"La 5d": 0.76, "La 4f": 0.11, "Pt 5d": 0.33, "Ge 4s": 0.076, "Ge 4p": 0.46}}, "ground_state": {"method": "r²SCAN", "program": "our DFT code", "energy_above_hull_meV_per_atom": 0, "magnetic_order": "none"}, "notes_on_the_results": {"notes": ["Within 1.5 eV of the Fermi level the density of states, per eV and atom and averaged over about 0.1 eV, is highest (0.64) at +0.05 eV. Within 1.5 eV of the Fermi level it is lowest (0.21) at −0.75 eV."]}, "run_times": {"this_property": ["Our DFT code, r²SCAN single point with density of states (5 atoms, 567 k-points, 3,072-point k-mesh for the density of states): 68 s on 4 vCPUs (AMD EPYC)."]}}